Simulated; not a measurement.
{"title": "Electromigration barriers: the Ni vacancy in NiSi2", "crystal": {"formula": "NiSi2", "structure": "fluorite", "space group": "Fm-3m (225)", "note": "Which defect holds an excess of Si is unsure. ", "r²SCAN conventional cell's edges in Å, and its angles": [5.386, 5.386, 5.386, 90.0, 90.0, 90.0]}, "method": "Plane-wave PAW DFT in our DFT code, in a periodic cell of 96 sites, at the perfect crystal's lattice at 0 K, with no spin–orbit coupling or zero-point energy. The learned potential PET-MAD proposed the starting structures, and gives none of the values. Structures and vibrations are r²SCAN's, without spin, with 0.25 eV of Gaussian smearing and k-points about 0.21 Å⁻¹ apart. Energies are single points on an interpolated mesh that is three times as fine, extrapolated from 0.15 eV of smearing to none, each with a search for lower electronic and magnetic states at 0.41 Å⁻¹. PBEsol and RPBE take those structures, scaled to their own volumes of the crystal. The smooth cutoff's middle is 480 eV in r²SCAN and 360 eV in the others. Each energy is corrected to zero pressure, by r²SCAN's stress and bulk modulus.", "lab_check": "This method missed its lab check. The main method differed from the measured values of 12 energies of vacancies' formation and migration by 12% on average; 5 elements' activation energies of self-diffusion by 3% on average; 5 elements' diffusion coefficients at high temperatures by a factor of 6.9 on average (all too low); 7 tracers' activation energies in compounds by 27% on average (5 too high); and 4 tracers' diffusion coefficients in compounds by a factor of 110 on average (all too low). Those are in Al, Co, Cu, Mo, MoSi2, Ni2Si, Ni3Al, NiAl, TiAl and W, and we found no firm value for Ru, Rh or Ir. Only the compounds' tracers were outside our limits. Compounds were taken as exactly stoichiometric, though a slight excess of one element can move their energies by more than these misses.", "our_tests": "In r²SCAN, in five or six crystals of high symmetry, cells of over twice the size moved 24 single defects' formation energies by 2% on average (0.13 eV at most), and 10 vacancies' barriers by 2% (0.08 eV). One of those cells' 9 searches for an interstitial missed its lowest form, by 0.2 eV. Denser k-points moved such energies by under 1% on average, and prefactors by up to threefold. A second search, on another potential, repeated 20 of 20 defects' barriers, and VASP's single points differed on 13 by under 1% on average (0.04 eV at most). A search can still miss a lower form or route. ", "about": "As this defect travels it carries 1 Ni atom the other way. A migration barrier is the highest saddle of the lowest route found on which the defect advances without end, over the lowest form that has the same atoms, which needn't lie on that route. How much it carries depends on its number too, so the activation energy adds its formation energy, with atoms taken from or given to the bulk. That is an effective energy at 300 °C, with the chemical potentials that the bulk's single defects set at the exact composition. Rates are from classical harmonic transition-state theory, with the forms in equilibrium with each other, and are poor for barriers under about 0.15 eV. All methods use r²SCAN's vibrations of all the free atoms, in which any mode under 1.0 THz counts as that, but for a saddle's unstable one. Diffusion is that of a walk on the listed hops. A hop with no prefactor of its own takes that of r²SCAN's limiting one, and a form with no vibrations of its own takes the entropy of r²SCAN's lowest. The walk's count of parallel paths can be threefold off. The temperatures stand for a working chip, an accelerated test and the hottest step in making its wiring, at zero pressure. The current's force isn't calculated here. Lengths are in Å, volumes in Å³, charges in e and moments in μB. Bader charges are rough, and are left out where the program found their basins unstable.", "search": {"about": "The potential tried hops of near atoms of either element into an empty site, and of two in a chain where one alone fell back. The defect had to stay within about 5 Å across, with at most three further misplaced atoms or empty sites. It sought no saddle over 7 eV. r²SCAN screened the likely hops by single points, and refined the lowest routes by climbing-image elastic bands.", "on the potential": {"forms": 12, "elastic bands": 35}, "in r²SCAN": {"single points": 5, "relaxations": 4, "elastic bands": 4}}, "effective formation energy of its lowest form, eV": {"r²SCAN": 0.61, "PBEsol": 0.86, "RPBE": 0.76, "spread": "0.26 eV, or 34% of their mean size"}, "supercell": [[-10.7722, 0.0, 0.0], [0.0, 0.0, -10.7722], [0.0, -10.7722, 0.0]], "perfect crystal, in r²SCAN": {"Si": {"mean Bader charge": 0.49, "mean Bader volume": 12.9}, "Ni": {"mean Bader charge": -0.98, "mean Bader volume": 13.2}}, "forms, with energies over each method's lowest": [{"form": 1, "energy, eV": {"r²SCAN": 0.0, "PBEsol": 0.0, "RPBE": 0.0}, "in r²SCAN": {"parts": [{"part": "Ni vacancy", "neighbours": {"Si": "8 at 2.21"}, "neighbours in the perfect cell": {"Si": "8 at 2.33"}, "neighbours' mean Bader charges": {"Si": 0.31}}], "structure": {"elements, in order": "Si64Ni31", "positions": [[-9.494, -6.8035, -6.8017], [-6.7344, -4.0413, -4.0409], [-4.0361, -6.7338, -6.7335], [-1.3453, -4.0479, -4.0479], [-1.3458, -4.0427, -6.7343], [-9.4262, -1.3389, -4.0476], [-9.4273, -1.344, -6.7338], [-6.7388, -9.4251, -4.0459], [-1.3445, -6.7338, -4.0424], [-9.4264, -4.0467, -1.3386], [-9.4266, -4.0479, -4.0482], [-6.7343, -1.345, -1.3446], [-9.4268, -6.7339, -1.3429], [-6.7401, -4.0477, -9.4245], [-6.7405, -4.0477, -6.7335], [-4.0377, -1.3446, -4.0411], [-4.032, -1.3393, -6.7332], [-1.3445, -9.4245, -4.0422], [-1.278, -9.3578, -6.8023], [-9.4268, -6.7337, -4.0429], [-6.7396, -6.7331, -4.0458], [-4.0378, -4.0413, -1.345], [-4.0381, -4.0411, -4.0412], [-1.3458, -1.3394, -1.34], [-1.3459, -1.3389, -4.0466], [-9.4263, -9.4245, -1.3435], [-9.427, -9.4248, -4.0427], [-6.7402, -6.7333, -1.3391], [-4.0306, -6.7332, -1.3379], [-1.346, -4.0424, -9.4245], [-1.346, -4.0471, -1.3393], [-9.4271, -1.3435, -9.4243], [-9.4256, -1.3401, -1.3393], [-6.7355, -9.4243, -9.4236], [-1.2769, -6.8008, -9.3545], [-9.4271, -4.042, -6.7343], [-9.4275, -4.0427, -9.4244], [-6.7412, -1.3379, -6.7334], [-6.7358, -9.4243, -6.7335], [-4.0313, -6.7336, -4.0477], [-6.734, -1.3448, -4.0414], [-4.0311, -9.4246, -1.3377], [-4.0317, -9.4246, -4.0476], [-1.3452, -6.7339, -1.3438], [-6.7343, -4.0412, -1.3448], [-4.0325, -1.3393, -9.4253], [-4.038, -1.3444, -1.3448], [-1.2758, -9.3579, -9.3561], [-1.3446, -9.4244, -1.3433], [-9.4948, -6.8017, -9.3572], [-6.7354, -6.7338, -9.4242], [-4.0331, -4.0459, -6.7327], [-4.0333, -4.0457, -9.4254], [-1.346, -1.3435, -6.7344], [-1.3453, -1.3431, -9.425], [-9.496, -9.3546, -6.8007], [-9.4958, -9.356, -9.3576], [-6.7361, -6.734, -6.7334], [-6.74, -9.4249, -1.3391], [-4.0366, -6.7337, -9.4242], [-6.7412, -1.3378, -9.4242], [-4.0364, -9.4243, -6.7338], [-4.037, -9.4239, -9.4243], [-1.2781, -6.8016, -6.8037], [-5.386, -8.0789, -8.0784], [-2.6816, -5.398, -8.0793], [-0.0006, -2.6927, -8.0794], [-2.6768, -8.0795, -5.4007], [-0.0001, -5.4016, -5.4026], [0.0008, -8.0789, -2.6928], [-8.0943, -5.4009, -8.0793], [-5.3875, -2.692, -8.0787], [-2.6801, 0.0138, -8.0801], [-8.0917, -8.0796, -5.3981], [-5.3862, -5.3882, -5.3878], [-2.6907, -2.6931, -5.3874], [-0.0008, 0.0135, -5.4007], [-5.3845, -8.0787, -2.6919], [-2.6913, -5.3879, -2.6934], [0.0005, -2.6937, -2.6939], [-2.6768, -8.0791, 0.0161], [-0.0008, -5.4, 0.0139], [-8.0958, 0.016, -8.0786], [-8.0806, -2.6931, -5.3879], [-5.3859, 0.0017, -5.3882], [-8.0817, -5.3875, -2.6928], [-5.386, -2.6928, -2.6929], [-2.6915, 0.0026, -2.693], [-8.0927, -8.0796, 0.0146], [-5.3862, -5.3882, 0.0015], [-2.6911, -2.6927, 0.0014], [0.001, 0.0127, 0.0125], [-8.0809, 0.0017, -2.693], [-8.0804, -2.6934, 0.0029], [-5.3864, 0.002, 0.002]]}}}, {"form": 2, "energy, eV": {"r²SCAN": 0.39, "PBEsol": 0.62, "RPBE": 0.41}, "in r²SCAN": {"parts": ["Si vacancy", "Si on Ni's site"], "the parts' distances from each other, from an antisite's lattice site": [2.33]}}, {"form": 3, "energy, eV": {"r²SCAN": 1.39, "PBEsol": 1.29, "RPBE": 1.13}, "in r²SCAN": {"parts": ["Ni vacancy", "Si on Ni's site", "Ni on Si's site"], "the parts' distances from each other, from an antisite's lattice site": [3.81, 2.33, 2.33]}}, {"form": 4, "energy, eV": {"r²SCAN": 1.43, "PBEsol": 1.51, "RPBE": 1.22}, "in r²SCAN": {"parts": ["Si vacancy", "Si on Ni's site", "Si on Ni's site", "Ni on Si's site"], "the parts' distances from each other, from an antisite's lattice site": [2.33, 2.33, 2.69, 3.81, 2.33, 2.33]}}], "hops, with energies likewise": [{"hop": 1, "from form": 1, "to form": 2, "moves": ["Si goes 2.07 Å along about ⟨-111⟩, from Si's site to Ni's site"], "saddle, eV": {"r²SCAN": 1.09, "PBEsol": 1.08, "RPBE": 0.93}}, {"hop": 2, "from form": 3, "to form": 4, "moves": ["Si goes 1.59 Å along about ⟨111⟩, from Si's site to Ni's site"], "saddle, eV": {"r²SCAN": 1.67, "PBEsol": 1.59, "RPBE": 1.37}}, {"hop": 3, "from form": 3, "to form": 2, "moves": ["Ni goes 2.3 Å along about ⟨-111⟩, from Si's site to Ni's site"], "saddle, eV": {"r²SCAN": 2.25, "PBEsol": 2.17, "RPBE": 1.87}, "r²SCAN Vineyard prefactor from form 1, THz": 12.0}], "directions": {"in any direction": {"the hops in one period of r²SCAN's route, each in some orientation and sense": [3, 1, 1, 3, 2, 2], "limiting hop": {"r²SCAN": 3, "PBEsol": 3, "RPBE": 3}, "migration barrier, eV": {"r²SCAN": 2.25, "PBEsol": 2.17, "RPBE": 1.87, "spread": "0.38 eV, or 18% of their mean size"}, "activation energy, with its formation, eV": {"r²SCAN": 2.86, "PBEsol": 3.03, "RPBE": 2.64, "spread": "0.40 eV, or 14% of their mean size"}, "r²SCAN migration volume": 5.1, "rates": {"r²SCAN unstable mode, i THz": 4.3, "r²SCAN Vineyard prefactor from form 1, in the fixed cell, THz": 12.0, "prefactor with thermal expansion, as used, THz": 110.0, "log10 of the passages over one such saddle each way, per second, over the number of defects in the lowest form": {"100 °C": {"r²SCAN": -16.4, "PBEsol": -15.3, "RPBE": -11.3, "spread": 5.1}, "300 °C": {"r²SCAN": -5.8, "PBEsol": -5.1, "RPBE": -2.4, "spread": 3.4}, "400 °C": {"r²SCAN": -2.8, "PBEsol": -2.2, "RPBE": 0.0, "spread": 2.8}}}, "log10 of the defect's own diffusion coefficient at 300 °C, in cm²/s": {"r²SCAN": -20.3, "PBEsol": -19.6, "RPBE": -17.0}, "limiting saddle, in r²SCAN": {"moving atoms": [{"element": "Ni", "off the straight line": 0.11, "neighbours": {"Si": "2 at 2.24, 1 at 2.29, 1 at 2.63, 1 at 2.75"}, "Bader charge": -0.25, "Bader volume": 13.8}], "structure": {"elements, in order": "Si64Ni31", "positions": [[-10.6357, -7.9192, -7.9192], [-6.7631, -4.0348, -4.0348], [-4.1041, -6.7182, -6.7183], [-1.3372, -4.1121, -4.1125], [-1.2523, -4.1017, -6.6694], [-9.4272, -1.3532, -4.0493], [-9.4321, -1.3392, -6.7352], [-6.7159, -9.4326, -4.0138], [-1.2522, -6.6696, -4.1018], [-9.4272, -4.0493, -1.3532], [-9.4546, -4.2106, -4.2107], [-6.7394, -1.3479, -1.3479], [-9.4321, -6.7352, -1.3392], [-6.7159, -4.0138, -9.4327], [-6.7143, -4.0124, -6.7298], [-4.0484, -1.3502, -4.0447], [-4.0359, -1.3334, -6.7409], [-1.3574, -9.4123, -4.0297], [-1.4039, -9.4362, -6.6983], [-9.3869, -6.776, -4.0085], [-6.7143, -6.7298, -4.0124], [-4.0482, -4.0447, -1.3504], [-4.0422, -4.0361, -4.0363], [-1.3495, -1.402, -1.4021], [-1.3459, -1.3599, -4.0514], [-9.4284, -9.4389, -1.3579], [-9.4296, -9.4277, -4.0191], [-6.7271, -6.7413, -1.334], [-4.0358, -6.7407, -1.3337], [-1.3573, -4.0297, -9.4123], [-1.3458, -4.0514, -1.3599], [-9.4285, -1.3578, -9.4388], [-9.4283, -1.4017, -1.4018], [-6.7272, -9.4216, -9.4217], [-1.4039, -6.6983, -9.4362], [-9.387, -4.0088, -6.776], [-9.4296, -4.0191, -9.4277], [-6.7272, -1.334, -6.7413], [-6.7459, -9.3962, -6.727], [-4.0629, -6.7251, -4.0198], [-6.7362, -1.3389, -4.043], [-4.032, -9.4398, -1.3359], [-4.0443, -9.4183, -4.0315], [-1.3625, -6.7358, -1.3387], [-6.7362, -4.0429, -1.3389], [-4.032, -1.3359, -9.4398], [-4.0435, -1.3525, -1.3525], [-1.3038, -9.4413, -9.4415], [-1.3624, -9.4367, -1.3545], [-9.3395, -6.6503, -9.4293], [-6.7458, -6.7269, -9.3964], [-4.0629, -4.0196, -6.7251], [-4.0442, -4.0315, -9.4183], [-1.3626, -1.3386, -6.7359], [-1.3624, -1.3545, -9.4368], [-9.3396, -9.4292, -6.6503], [-9.424, -9.4953, -9.4954], [-6.8176, -6.7113, -6.7113], [-6.7388, -9.4328, -1.3456], [-4.0479, -6.7358, -9.4054], [-6.7389, -1.3455, -9.4328], [-4.0479, -9.4054, -6.7359], [-4.063, -9.4223, -9.4224], [-1.375, -6.63, -6.63], [-5.3998, -8.0729, -8.0729], [-2.72, -5.3661, -8.046], [-0.0148, -2.6772, -8.0723], [-2.7201, -8.0461, -5.3662], [0.7437, -6.0224, -6.022], [-0.0147, -8.0723, -2.6772], [-8.035, -5.3098, -8.0912], [-5.376, -2.6641, -8.0923], [-2.6984, 0.0155, -8.0922], [-8.0351, -8.0911, -5.3098], [-5.4081, -5.3677, -5.3677], [-2.7024, -2.6878, -5.3931], [-0.0065, 0.0094, -5.3837], [-5.376, -8.0922, -2.6642], [-2.702, -5.3929, -2.6882], [0.0142, -2.7775, -2.7775], [-2.6985, -8.092, 0.0154], [-0.0065, -5.3837, 0.0094], [-8.0805, -0.0084, -8.0855], [-8.0759, -2.6668, -5.389], [-5.384, 0.0126, -5.3935], [-8.0758, -5.389, -2.6667], [-5.398, -2.6946, -2.6946], [-2.6989, -0.0132, -2.7046], [-8.0804, -8.0854, -0.0085], [-5.3838, -5.3935, 0.0125], [-2.6989, -2.7046, -0.0133], [-0.0118, -0.0734, -0.0735], [-8.0812, -0.0065, -2.6912], [-8.0814, -2.6912, -0.0065], [-5.3924, -0.0071, -0.0071]]}}}}, "for reference, copper's vacancy, calculated alike": {"migration barrier, eV": {"r²SCAN": 0.81, "PBEsol": 0.82, "RPBE": 0.69}, "activation energy, with its formation, eV": {"r²SCAN": 1.96, "PBEsol": 2.07, "RPBE": 1.68}}, "run_times": ["r²SCAN relaxation of the crystal, and its stresses in each functional, in our DFT code (3 atoms): 18 s on 16 vCPUs (AMD EPYC).", "r²SCAN relaxation in our DFT code, 4 runs (95 to 96 atoms): 11 to 89 s each on 16 vCPUs (AMD EPYC).", "r²SCAN single point, with a search for lower electronic states, in our DFT code, 7 runs (95 to 96 atoms): 14 to 23 s each on one H200.", "PBEsol single point, with a search for lower electronic states, in our DFT code, 6 runs (95 to 96 atoms): 12 to 20 s each on one H200.", "RPBE single point, with a search for lower electronic states, in our DFT code, 8 runs (95 to 96 atoms): 13 to 18 s each on one H200.", "r²SCAN vibrations in our DFT code, 4 runs (95 to 96 atoms): 13 to 411 s each on one H200.", "search for forms and paths on a learned potential (95 atoms): 701 s on 16 vCPUs (AMD EPYC).", "r²SCAN single points on proposed structures in our DFT code (95 atoms): 122 s on 16 vCPUs (AMD EPYC).", "r²SCAN climbing-image elastic band in our DFT code, 4 runs (95 atoms): 19 to 33 s each on one H200.", "r²SCAN relaxation in our DFT code (95 atoms): 12 s on one H200.", "r²SCAN single point, with a search for lower electronic states, in our DFT code (95 atoms): 21 s on one H100.", "PBEsol single point, with a search for lower electronic states, in our DFT code, 2 runs (95 atoms): 13 s each on one H100."]}